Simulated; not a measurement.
{"formula": "RaMgSi", "space_group": "P4/nmm", "property": "Bader charges", "method": {"name": "r²SCAN, with Bader's analysis of the density", "program": "our DFT code", "known_error": "In our tests on over 100 crystals, our DFT code's and VASP's mean charges of an element differed by 0.01 e in the median, and by about 0.3 e at most, in perchlorates, where our DFT code's match a calculation with all the electrons."}, "notes": ["A Bader charge is not an oxidation state: in a salt it's usually smaller, and in an alloy it also counts how the atoms share the space.", "Our own script averages the atoms' charges, and gives any maximum of the density on a bond between two like atoms of a non-metal or metalloid to those atoms.", "Electrons between the atoms, as in an electride, count as an atom's unless the density has a maximum there.", "The values leave out spin–orbit coupling.", "The remaining notes are on the crystal's structure and ground state.", "Nearly all the compounds of Ra from which the hull is built are copies of like elements' compounds, so a missing competing phase is likelier than usual."], "values": {"mean_charges_e": {"Ra": 1.15, "Mg": 1.48, "Si": -2.63}, "mean_basin_volumes_Å3": {"Ra": 35.5, "Mg": 7.7, "Si": 46.8}}, "structure": {"origin_choice": 2, "cell": {"a": 4.707, "c": 8.125}, "sites": [["Ra", "2c", 0.25, 0.25, 0.3382], ["Mg", "2a", 0.75, 0.25, 0], ["Si", "2c", 0.25, 0.25, 0.8055]], "relaxed_in": "r²SCAN", "starting_structure": "a guess, made by putting other elements into another crystal's structure, with its cell estimated from like compounds, by learned potentials and a fit to DFT's volumes"}, "ground_state": {"method": "r²SCAN", "program": "our DFT code", "energy_above_hull_meV_per_atom": 0, "magnetic_order": "none"}, "run_times": {"this_property": ["Our DFT code, r²SCAN single point with Bader charges (6 atoms, 486 k-points): 21 s on 4 vCPUs (Intel Xeon)."]}}